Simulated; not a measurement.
{"step": "CH3NH2* → CH3NH* + H*", "face": "γ-TiAl(110)", "method": "r²SCAN+rVV10 single points in two plane-wave PAW programs, our DFT code and VASP 6.6.1 (at 600 eV, mostly on its GW or hard potentials, with real-space projectors and from a rough start in RPBE), on a saddle and the minima on its two sides, as rev-vdW-DF2 made them from a learned potential's path. They share the slab of 84 atoms, the k-mesh and the smearing. Both values are without spin, so that they can be compared. rev-vdW-DF2 found no moment at the saddle, though r²SCAN may have a lower, magnetic state. The minima needn't be the lowest states of the reactants and products, and a star marks what is adsorbed. This tests the programs, and says nothing of the functional's own error.", "bonded": {"before": "N to 1 Al", "top": "N to 1 Al", "after": "N to 1 Al; H to 1 Al and 2 Ti"}, "top_above_the_minimum_before_it_eV": {"our DFT code": 1.059, "VASP": 1.052, "difference": "0.007 eV, 0.7% of their mean size"}, "top_above_the_minimum_after_it_eV": {"our DFT code": 0.935, "VASP": 0.93, "difference": "0.005 eV, 0.5% of their mean size"}, "run_times": ["r²SCAN+rVV10 single point on a slab in our DFT code, with a search for lower electronic states, 3 runs (91 atoms): 127 to 192 s each on 16 vCPUs (AMD EPYC)."]}